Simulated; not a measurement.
{"formula": "Ba3Tm2ReO9", "space_group": "P-3m1", "property": "plasma frequency and Fermi velocity", "method": {"name": "r²SCAN", "program": "Our DFT code and BoltzTraP2 26.3.1", "known_error": "In our tests on 28 metals, its plasma frequencies missed the measured ones by 13% in the median and were mostly too high, most of all in the magnets Fe and FeSn, at 1.7 and 2.6 times the measured."}, "notes": ["BoltzTraP2 interpolated the bands from 306 irreducible k-points. The sums over the Fermi surface are at 300 K, without spin–orbit coupling. The plasma frequency is Drude's, unscreened. All electrons are taken to have one mean free path λ, which isn't calculated. Correlations that make electrons heavier are left out.", "These are the figures of the magnetic order that is given, and can change much with that order.", "The remaining notes are on the crystal's structure and ground state.", "Tm is calculated as trivalent, with its 4f electrons held in the core, so their moment and levels are left out. Its PAW file is pslibrary's, regenerated with an added f projector that was set by agreement with VASP.", "Without a U, r²SCAN can turn an insulating oxide or halide with moments into a metal.", "The ground state's values with spin–orbit coupling are our DFT code's without it, plus the changes that VASP finds in r²SCAN, since our DFT code can't add it with our PAW files that hold 4f electrons in the core.", "The magnetic orders were compared without spin–orbit coupling, which is strong on Re, and can change which is lowest.", "r²SCAN can give a metal moments that are too large, or that the real one lacks, and can choose the wrong order."], "caution": "Some of these results are doubtful; see the notes after them.", "values": {"plasma_frequency_eV": 0.39, "rms_fermi_velocity_1e5_m_per_s": 0.91, "resistivity_times_mean_free_path_1e-16_ohm_m2": 320, "lowest_plasma_frequency_eV": 0.27, "highest_plasma_frequency_eV": 0.44, "resistivity_times_mean_free_path_along_best_axis_1e-16_ohm_m2": 264, "resistivity_times_mean_free_path_along_worst_axis_1e-16_ohm_m2": 560, "spin_polarisation_of_current_percent": 100}, "structure": {"cell": {"a": 5.973, "c": 7.269}, "sites": [["Ba", "1a", 0, 0, 0], ["Ba", "2d", "1/3", "2/3", 0.3178], ["Tm", "2d", "1/3", "2/3", 0.8308], ["Re", "1b", 0, 0, 0.5], ["O", "3e", 0.5, 0, 0], ["O", "6i", 0.1537, 0.8463, 0.6486]], "relaxed_in": "r²SCAN", "starting_structure": "a guess, made by putting other elements into another crystal's structure, and relaxing or resizing it with learned potentials"}, "ground_state": {"method": "r²SCAN", "program": "our DFT code", "energy_above_hull_meV_per_atom": 0, "magnetic_order_without_4f_moments": "ferromagnetic", "kind_of_order_is_decided_in_this_method": false}, "notes_on_the_results": {"notes": ["The plasma frequency is 0.44 eV in the ab plane and 0.27 along c, with a root mean square of 0.39.", "The resistivity times λ is 264 × 10⁻¹⁶ Ω m² in the ab plane and 560 along c, with a harmonic mean of 320.", "The mean plasma frequency is 0.39 eV for the majority spin and 0.00 eV for the minority spin, which add in squares. In these sums the two spins have 0.10 and 0.00 states per eV and atom. With one relaxation time, the current's spin polarisation is 100%, in favour of the majority spin.", "In this method it has few carriers, whose number rests on a slight overlap of the bands, so these figures are only rough.", "The remaining notes are on the crystal's structure and ground state.", "The magnetic order is undecided, since the lowest states are too close to rank with confidence.", "The Re ions lie on a symmetry axis and, by a rough count from the net moment, may have their d level partly filled. Uniform strains that split it led to no clearly lower state, but no run started from a Jahn–Teller distortion that alternates from ion to ion. So r²SCAN could have missed a gap that needs such a distortion, or an order of the orbitals or charges."]}, "run_times": {"this_property": ["Our DFT code, r²SCAN single point with band energies, 5 runs (15 atoms, 486 k-points, spin-polarised): from 39 s (bands at 101 k-points) to 49 s (bands at 320 k-points) on 16 vCPUs (Intel Xeon), summing to 3.5 min.", "BoltzTraP2, band interpolation and Boltzmann transport, 3 runs (15 atoms, 5 bands): from 2 s (55 irreducible k-points) to 4 s (306 irreducible k-points) on 4 vCPUs (AMD EPYC), summing to 8 s.", "Together these used 57 vCPU-minutes."]}}